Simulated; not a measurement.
{"formula": "Y9Al3N2", "space_group": "P-3m1", "property": "Bader charges", "method": {"name": "r²SCAN, with Bader's analysis of the density", "program": "our DFT code", "known_error": "In our tests on over 100 crystals, our DFT code's and VASP's mean charges of an element differed by 0.01 e in the median, and by about 0.3 e at most, in perchlorates, where our DFT code's match a calculation with all the electrons."}, "notes": ["Sites are numbered by element in the order of the structure's list, and are given only where an element's atoms differ by 0.05 e or more.", "A Bader charge is not an oxidation state: in a salt it's usually smaller, and in an alloy it also counts how the atoms share the space.", "Our own script averages the atoms' charges, and gives any maximum of the density on a bond between two like atoms of a non-metal or metalloid to those atoms.", "Electrons between the atoms, as in an electride, count as an atom's unless the density has a maximum there."], "caution": "The crystal's structure or ground state is in some doubt; see the notes after the results.", "values": {"mean_charges_e": {"Y": 1.32, "Al": -2.33, "N": -2.09}, "charges_of_unlike_sites_e": {"Y1": 1.44, "Y2": 1.25}, "mean_basin_volumes_Å3": {"Y": 18.8, "Al": 41.4, "N": 15.3}, "electrons_outside_the_atoms_per_formula_unit": 0.67}, "structure": {"cell": {"a": 6.772, "c": 8.309}, "sites": [["Y", "3e", 0.5, 0, 0], ["Y", "6i", 0.1698, 0.8302, 0.3292], ["Al", "1a", 0, 0, 0], ["Al", "2d", "1/3", "2/3", 0.6651], ["N", "2d", "1/3", "2/3", 0.1642]], "relaxed_in": "r²SCAN", "starting_structure": "a guess, made by putting other elements into a known structure and scaling its cell"}, "ground_state": {"method": "r²SCAN", "program": "our DFT code", "energy_above_hull_meV_per_atom": 52, "magnetic_order": "ferromagnetic", "kind_of_order_is_decided_in_this_method": false}, "notes_on_the_results": {"notes": ["The density has maxima away from the nuclei, whose 0.67 electrons per formula unit belong to no atom.", "The remaining notes are on the crystal's structure and ground state.", "The magnetic order is undecided, since the lowest states are too close to rank with confidence. DFT often gives a metal weak moments that the real one lacks, so this one's may not be real."]}, "run_times": {"this_property": ["Our DFT code, r²SCAN single point with Bader charges (14 atoms, 288 k-points, spin-polarised): 35 s on 16 vCPUs (AMD EPYC)."]}}